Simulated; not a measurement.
{"material": "P-62m CaAgP(10-10) on Fm-3m PbSe(100)", "family": "junctions of semiconductors and insulators", "design": {"substrate": "PbSe", "film": "CaAgP", "fit": 1}, "method": "One abrupt interface between two stoichiometric slabs in vacuum, at 0 K, with the film strained to the substrate. Indices are on the axes of each space group's standard setting. Each crystal was relaxed beforehand in r²SCAN+rVV10 in VASP. The learned potential PET-MAD ranked its faces and endings, and with D3 chose the arrangement, and but for magnetic metals and some other magnets set the film's thinning and inner displacements and each slab's far face, which DFT holds as they are. r²SCAN+rVV10 in our DFT code (PAW, 480 eV, dipole correction) relaxed up to 6 Å on each side of the interface, and the same atoms of each slab alone, for up to three pairs of endings. The values are those of the pair with the highest work of separation less the cost of its two cuts, which is the potential's less what the bare slabs gain in DFT. Band edges are those of the unstrained bulk crystals in HSE06, plus any spin–orbit shift, lined up by the atoms' potentials in each slab's middle, and followed to the interface along any field there. The spin–orbit shifts of PbSe and CaAgP are HSE06's own, on that build. They're how far the whole zone's edges move, against the mean potential, when the coupling is turned on.", "check_against_measurements": {"summary": "The valence offsets were compared with published measurements on 103 pairs, whatever face was measured, and the conduction offsets on 40, many of them derived from measured gaps. They were 0.91 and 0.93 eV off (root mean square). Half of the valence offsets were within 0.38 eV, but 19 missed by over 1 eV, and the worst by 3.9 eV. Sorted afterwards, those with a face that is said to be made neutral by a partly filled plane, or with a warning of a field, did no better than predicting no change, and those with a gap of over 6 eV were about 1.2 eV off. The work and the dipole are unchecked. About a fifth of the library was added after this comparison: most of its magnets, ordered alloys and semimetals, every crystal of over 24 atoms, and those with Pr, Nd or a noble gas.", "properties": {"valence offset": {"bar": "missed, with a mean error in a change of 0.92 eV, against a bar of 0.35 and 1.76 for predicting no change", "least_change_taken_as_resolved": "0.95 eV"}, "conduction offset": {"bar": "missed, with a mean error in a change of 0.70 eV, against a bar of 0.35 and 1.42 for predicting no change", "least_change_taken_as_resolved": "0.95 eV"}}}, "known_limit": "Our DFT code often warns that a k-mesh, which is shifted off Γ, lacks the crystal's symmetry. For 107 bulk crystals with that warning, the HSE06 gaps were within 0.1 eV of VASP's. Its effect on the slabs is untested.", "warnings": ["Nothing tests how far the two crystals would react in time, or whether this interface could be grown. Other faces, endings or oxygen contents can give very different values."], "caution": "Some of these results are doubtful; see the notes after them.", "substrate": {"formula": "PbSe", "space_group": "Fm-3m", "lattice_lengths_A": [6.145, 6.145, 6.145], "face": "(100)", "cells_in_the_ending": 1, "outer_planes_before_relaxing": "PbSe, PbSe at 3.1 Å", "on_the_relaxed_bare_face": "each element's outermost atom lies at a depth of 0.0 Å for Se and 0.0 Å for Pb", "hse06_gap_eV": 0.15, "r2scan_rvv10_gap_without_spin_orbit_coupling_eV": 0.57, "spin_orbit_coupling_included": true, "bare_ionisation_energy_eV": 4.46, "bare_electron_affinity_eV": 4.3}, "film": {"formula": "CaAgP", "space_group": "P-62m", "lattice_lengths_A": [7.004, 7.004, 4.173], "face": "(10-10)", "cells_in_the_ending": 1, "outer_planes_before_relaxing": "Ag, P at 0.5 Å, Ca at 1.0 Å, Ca at 2.0 Å", "on_the_relaxed_bare_face": "each element's outermost atom lies at a depth of 0.0 Å for Ag, 0.2 Å for P and 0.5 Å for Ca", "note": "The lattice lengths are the unstrained crystal's, and the bare levels the strained film's.", "hse06_gap_eV": 0.14, "r2scan_rvv10_gap_without_spin_orbit_coupling_eV": 0.08, "spin_orbit_coupling_included": true, "bare_ionisation_energy_eV": 3.67, "bare_electron_affinity_eV": 3.53}, "fit": "3 cells of CaAgP(10-10) on 5 of PbSe(100), with [0001] along [011], in 94.4 Å² and 188 atoms; the film is strained by +4.1% and +3.4% in the plane and −2.4% along its normal", "values": {"valence_offset_eV": null, "conduction_offset_eV": null, "work_of_separation_J_per_m2": 1.05, "shortest_distance_across_A": 2.72, "interface_dipole_eV": null, "alignment": null}, "standard_errors": {"valence_offset_eV": null, "conduction_offset_eV": null, "interface_dipole_eV": null}, "definitions": {"valence_offset_eV": "The film's valence edge less the substrate's.", "conduction_offset_eV": "The film's conduction edge less the substrate's.", "work_of_separation_J_per_m2": "The energy to part the interface into two relaxed slabs, with the film still strained.", "shortest_distance_across_A": "The shortest distance between an atom of the substrate and one of the film.", "interface_dipole_eV": "How far joining raises the film's levels against the substrate's, from where a common vacuum level puts them.", "standard_errors": "Rough allowances for tied endings, a field in a slab, charge in r²SCAN's bands or a semimetal's gap on the k-mesh. They aren't statistical, and leave out the method's own error."}, "search": ["the learned potential PET-MAD, with D3's dispersion, relaxed 30 placings of 3 pairs of endings, and has a work of separation of 1.12 J/m² for this one", "PbSe ends, before relaxing and in one cell of its face, in PbSe, PbSe at 3.1 Å", "CaAgP ends, before relaxing and in one cell of its face, in Ag, P at 0.5 Å, Ca at 1.0 Å, Ca at 2.0 Å"], "other_endings": null, "bonding": "shortest distance across 2.72 Å (P–Pb, the film's atom first); contacts within 1.17 times their covalent radii and 0.7 Å of both atoms' shortest: P–Pb 3.2 per nm² at 2.72–2.89 Å, Ag–Se 4.2 per nm² at 2.78–2.91 Å, Ag–Pb 3.2 per nm² at 2.86–3.10 Å, Ca–Se 3.2 per nm² at 2.90–3.06 Å", "structure": {"cell_A": [[4.345, 0.0, 0.0], [0.0, 21.726, 0.0], [0.0, 0.0, 60.48]], "symbols": "Pb Se Pb Se Pb Se Pb Se Pb Se Pb Se Pb Se Pb Se Pb Se Pb Se Pb Se Pb Se Pb Se Pb Se Pb Se Pb Se Pb Se Pb Se Pb Se Pb Se Pb Se Pb Se Pb Se Pb Se Pb Se Pb Se Pb Se Pb Se Pb Se Pb Se Pb Se Pb Se Pb Se Pb Se Pb Se Pb Se Pb Se Pb Se Pb Se Pb Se Ca Ag P Ag P Ca Ca P Ag Ca Ag P Ag P Ca Ca P Ag Ca Ag P Ag P Ca Ca P Ag Ca Ag P Ag P Ca Ca P Ag Ca Ag P Ag P Ca Ca P Ag Ca Ag P Ag P Ca Ca P Ag Ca Ag P Ag P Ca Ca P Ag Ca Ag P Ag P Ca Ca P Ag Ca Ag P Ag P Ca Ca P Ag Ca Ag P Ag P Ca Ca P Ag Ca Ag P Ag P Ca Ca P Ag Ca Ag P Ag P Ca Ca P Ag", "substrate_atoms": 80, "positions_from_the_learned_potential_A": [[2.17, 2.17, 7.3], [4.34, 21.72, 7.28], [4.34, 21.73, 10.18], [2.17, 2.17, 10.19], [2.17, 2.17, 13.39], [0.0, 0.0, 13.39], [0.0, 0.0, 16.46], [2.17, 2.17, 16.46], [2.17, 2.17, 19.53], [0.0, 0.0, 19.53], [0.0, 0.0, 22.61], [2.17, 2.17, 22.61], [2.16, 2.23, 25.71], [4.34, 0.05, 25.71], [4.33, 21.7, 28.6], [2.16, 2.2, 28.89], [2.17, 6.52, 7.3], [4.34, 4.34, 7.28], [4.34, 4.34, 10.18], [2.17, 6.51, 10.19], [2.17, 6.52, 13.39], [0.0, 4.35, 13.39], [0.0, 4.35, 16.46], [2.17, 6.52, 16.46], [2.17, 6.52, 19.53], [0.0, 4.35, 19.53], [0.0, 4.35, 22.61], [2.17, 6.52, 22.61], [2.16, 6.45, 25.66], [4.34, 4.37, 25.62], [4.33, 4.32, 29.05], [2.16, 6.75, 29.18], [2.17, 10.86, 7.3], [4.34, 8.68, 7.28], [4.34, 8.69, 10.18], [2.17, 10.86, 10.19], [2.17, 10.86, 13.39], [0.0, 8.69, 13.39], [0.0, 8.69, 16.46], [2.17, 10.86, 16.46], [2.17, 10.86, 19.53], [0.0, 8.69, 19.53], [0.0, 8.69, 22.61], [2.17, 10.86, 22.61], [2.16, 10.97, 25.63], [4.34, 8.66, 25.62], [4.33, 8.71, 28.49], [2.16, 10.78, 28.71], [2.17, 15.21, 7.3], [4.34, 13.03, 7.28], [4.34, 13.04, 10.18], [2.17, 15.2, 10.19], [2.17, 15.21, 13.39], [0.0, 13.04, 13.39], [0.0, 13.04, 16.46], [2.17, 15.21, 16.46], [2.17, 15.21, 19.53], [0.0, 13.04, 19.53], [0.0, 13.04, 22.61], [2.17, 15.21, 22.61], [2.17, 15.24, 25.61], [4.34, 13.04, 25.64], [4.33, 12.73, 29.09], [2.15, 15.39, 29.71], [2.17, 19.55, 7.3], [4.34, 17.37, 7.28], [4.34, 17.38, 10.18], [2.17, 19.55, 10.19], [2.17, 19.55, 13.39], [0.0, 17.38, 13.39], [0.0, 17.38, 16.46], [2.17, 19.55, 16.46], [2.17, 19.55, 19.53], [0.0, 17.38, 19.53], [0.0, 17.38, 22.61], [2.17, 19.55, 22.61], [2.16, 19.47, 25.69], [4.34, 17.34, 25.67], [4.32, 17.67, 29.16], [2.16, 19.65, 28.55], [2.14, 19.85, 53.2], [4.32, 17.0, 53.03], [2.15, 15.42, 53.15], [4.32, 0.04, 51.76], [4.32, 19.1, 51.43], [2.15, 16.94, 50.77], [2.15, 20.64, 49.79], [4.32, 15.47, 49.28], [4.32, 18.21, 48.83], [2.15, 16.11, 47.35], [4.32, 20.91, 47.35], [2.15, 19.07, 47.35], [4.32, 18.21, 45.87], [4.32, 1.0, 45.38], [2.15, 20.61, 44.9], [2.15, 16.99, 43.88], [4.32, 19.1, 43.4], [4.32, 0.11, 42.9], [2.15, 19.73, 41.43], [4.32, 17.29, 41.43], [2.15, 15.45, 41.43], [4.32, 0.11, 39.95], [4.32, 19.1, 39.46], [2.15, 16.99, 38.98], [2.15, 20.61, 37.95], [4.32, 15.48, 37.48], [4.32, 18.21, 36.98], [2.15, 16.1, 35.56], [4.32, 20.92, 35.53], [2.15, 19.04, 35.59], [4.32, 18.14, 34.14], [4.32, 0.98, 33.55], [2.15, 20.42, 33.14], [2.15, 17.01, 32.12], [4.32, 18.97, 31.69], [4.32, 21.49, 31.42], [2.14, 12.61, 53.2], [4.32, 9.76, 53.03], [2.15, 8.18, 53.15], [4.32, 14.53, 51.76], [4.32, 11.85, 51.43], [2.15, 9.7, 50.77], [2.15, 13.4, 49.79], [4.32, 8.23, 49.28], [4.32, 10.97, 48.83], [2.15, 8.87, 47.35], [4.32, 13.67, 47.35], [2.15, 11.83, 47.35], [4.32, 10.97, 45.87], [4.32, 15.48, 45.38], [2.15, 13.37, 44.9], [2.15, 9.74, 43.88], [4.32, 11.86, 43.4], [4.32, 14.59, 42.9], [2.15, 12.49, 41.43], [4.32, 10.05, 41.43], [2.15, 8.2, 41.43], [4.32, 14.59, 39.95], [4.32, 11.86, 39.46], [2.15, 9.75, 38.98], [2.15, 13.37, 37.95], [4.32, 8.24, 37.48], [4.32, 10.97, 36.98], [2.15, 8.87, 35.4], [4.32, 13.63, 35.54], [2.15, 11.81, 35.53], [4.33, 10.89, 34.06], [4.32, 15.52, 33.67], [2.15, 13.36, 33.07], [2.16, 10.0, 31.68], [4.33, 11.98, 31.73], [4.32, 14.71, 31.3], [2.14, 5.37, 53.2], [4.32, 2.52, 53.03], [2.15, 0.93, 53.15], [4.32, 7.28, 51.76], [4.32, 4.61, 51.43], [2.15, 2.46, 50.77], [2.15, 6.16, 49.79], [4.32, 0.99, 49.28], [4.32, 3.73, 48.83], [2.15, 1.63, 47.35], [4.32, 6.43, 47.35], [2.15, 4.58, 47.35], [4.32, 3.73, 45.87], [4.32, 8.24, 45.38], [2.15, 6.13, 44.9], [2.15, 2.5, 43.88], [4.32, 4.62, 43.4], [4.32, 7.35, 42.9], [2.15, 5.25, 41.43], [4.32, 2.81, 41.43], [2.15, 0.96, 41.43], [4.32, 7.35, 39.95], [4.32, 4.62, 39.46], [2.15, 2.51, 38.98], [2.15, 6.12, 37.95], [4.32, 1.0, 37.48], [4.32, 3.73, 36.98], [2.15, 1.64, 35.49], [4.32, 6.48, 35.45], [2.15, 4.6, 35.53], [4.33, 3.66, 34.14], [4.32, 8.27, 33.38], [2.15, 6.04, 32.99], [2.15, 2.54, 31.85], [4.32, 4.51, 31.76], [4.32, 7.09, 31.09]], "relaxed_positions_A": [[2.17, 2.17, 7.3], [4.34, 21.72, 7.28], [4.34, 21.73, 10.18], [2.17, 2.17, 10.19], [2.17, 2.17, 13.39], [0.0, 0.0, 13.39], [0.0, 0.0, 16.46], [2.17, 2.17, 16.46], [2.17, 2.17, 19.53], [0.0, 0.0, 19.53], [0.0, 0.0, 22.61], [2.17, 2.17, 22.61], [2.16, 2.24, 25.71], [4.34, 0.05, 25.71], [4.33, 21.7, 28.55], [2.16, 2.19, 28.91], [2.17, 6.52, 7.3], [4.34, 4.34, 7.28], [4.34, 4.34, 10.18], [2.17, 6.51, 10.19], [2.17, 6.52, 13.39], [0.0, 4.35, 13.39], [0.0, 4.35, 16.46], [2.17, 6.52, 16.46], [2.17, 6.52, 19.53], [0.0, 4.35, 19.53], [0.0, 4.35, 22.61], [2.17, 6.52, 22.61], [2.17, 6.47, 25.64], [4.34, 4.37, 25.62], [4.33, 4.35, 29.05], [2.16, 6.73, 29.22], [2.17, 10.86, 7.3], [4.34, 8.68, 7.28], [4.34, 8.69, 10.18], [2.17, 10.86, 10.19], [2.17, 10.86, 13.39], [0.0, 8.69, 13.39], [0.0, 8.69, 16.46], [2.17, 10.86, 16.46], [2.17, 10.86, 19.53], [0.0, 8.69, 19.53], [0.0, 8.69, 22.61], [2.17, 10.86, 22.61], [2.17, 10.96, 25.63], [4.34, 8.68, 25.6], [4.33, 8.7, 28.48], [2.16, 10.77, 28.69], [2.17, 15.21, 7.3], [4.34, 13.03, 7.28], [4.34, 13.04, 10.18], [2.17, 15.2, 10.19], [2.17, 15.21, 13.39], [0.0, 13.04, 13.39], [0.0, 13.04, 16.46], [2.17, 15.21, 16.46], [2.17, 15.21, 19.53], [0.0, 13.04, 19.53], [0.0, 13.04, 22.61], [2.17, 15.21, 22.61], [2.17, 15.22, 25.6], [4.34, 13.05, 25.63], [4.33, 12.73, 29.08], [2.15, 15.37, 29.7], [2.17, 19.55, 7.3], [4.34, 17.37, 7.28], [4.34, 17.38, 10.18], [2.17, 19.55, 10.19], [2.17, 19.55, 13.39], [0.0, 17.38, 13.39], [0.0, 17.38, 16.46], [2.17, 19.55, 16.46], [2.17, 19.55, 19.53], [0.0, 17.38, 19.53], [0.0, 17.38, 22.61], [2.17, 19.55, 22.61], [2.16, 19.45, 25.69], [4.34, 17.35, 25.67], [4.33, 17.66, 29.13], [2.16, 19.65, 28.56], [2.15, 19.84, 53.21], [4.32, 17.0, 53.05], [2.15, 15.41, 53.17], [4.32, 0.04, 51.78], [4.32, 19.09, 51.45], [2.15, 16.93, 50.79], [2.15, 20.63, 49.81], [4.32, 15.47, 49.29], [4.32, 18.2, 48.84], [2.15, 16.1, 47.37], [4.32, 20.9, 47.37], [2.15, 19.06, 47.37], [4.32, 18.2, 45.89], [4.32, 0.99, 45.4], [2.15, 20.6, 44.92], [2.15, 16.98, 43.89], [4.32, 19.1, 43.42], [4.32, 0.1, 42.92], [2.15, 19.72, 41.44], [4.32, 17.28, 41.44], [2.15, 15.44, 41.44], [4.32, 0.1, 39.97], [4.32, 19.09, 39.47], [2.15, 16.98, 38.99], [2.15, 20.6, 37.97], [4.32, 15.47, 37.49], [4.32, 18.2, 37.0], [2.15, 16.09, 35.56], [4.32, 20.93, 35.53], [2.15, 19.04, 35.59], [4.32, 18.13, 34.15], [4.32, 0.99, 33.52], [2.15, 20.41, 33.14], [2.15, 17.0, 32.09], [4.32, 18.97, 31.7], [4.32, 21.45, 31.4], [2.15, 12.6, 53.21], [4.32, 9.75, 53.05], [2.15, 8.17, 53.17], [4.32, 14.52, 51.78], [4.32, 11.85, 51.45], [2.15, 9.69, 50.79], [2.15, 13.39, 49.81], [4.32, 8.22, 49.29], [4.32, 10.96, 48.84], [2.15, 8.86, 47.37], [4.32, 13.66, 47.37], [2.15, 11.82, 47.37], [4.32, 10.96, 45.89], [4.32, 15.47, 45.4], [2.15, 13.36, 44.92], [2.15, 9.74, 43.89], [4.32, 11.85, 43.42], [4.32, 14.58, 42.92], [2.15, 12.48, 41.44], [4.32, 10.04, 41.44], [2.15, 8.2, 41.44], [4.32, 14.58, 39.97], [4.32, 11.85, 39.47], [2.15, 9.74, 38.99], [2.15, 13.36, 37.97], [4.32, 8.23, 37.49], [4.32, 10.96, 37.0], [2.15, 8.89, 35.41], [4.32, 13.64, 35.54], [2.15, 11.82, 35.54], [4.33, 10.89, 34.06], [4.32, 15.52, 33.65], [2.15, 13.35, 33.07], [2.15, 9.98, 31.65], [4.33, 11.97, 31.72], [4.32, 14.69, 31.29], [2.15, 5.36, 53.21], [4.32, 2.51, 53.05], [2.15, 0.93, 53.17], [4.32, 7.28, 51.78], [4.32, 4.6, 51.45], [2.15, 2.45, 50.79], [2.15, 6.15, 49.81], [4.32, 0.98, 49.29], [4.32, 3.72, 48.84], [2.15, 1.62, 47.37], [4.32, 6.42, 47.37], [2.15, 4.58, 47.37], [4.32, 3.72, 45.89], [4.32, 8.23, 45.4], [2.15, 6.12, 44.92], [2.15, 2.5, 43.89], [4.32, 4.61, 43.42], [4.32, 7.34, 42.92], [2.15, 5.24, 41.44], [4.32, 2.8, 41.44], [2.15, 0.96, 41.44], [4.32, 7.34, 39.97], [4.32, 4.61, 39.47], [2.15, 2.5, 38.99], [2.15, 6.12, 37.97], [4.32, 0.99, 37.49], [4.32, 3.72, 37.0], [2.15, 1.64, 35.49], [4.32, 6.48, 35.48], [2.15, 4.59, 35.54], [4.33, 3.66, 34.14], [4.32, 8.28, 33.38], [2.15, 6.04, 33.0], [2.15, 2.56, 31.84], [4.32, 4.52, 31.76], [4.32, 7.09, 31.12]], "largest_force_eV_per_A": 0.073}, "notes_on_the_results": {"warnings": ["Spin–orbit coupling may close or invert PbSe's gap, so its edges may be out by a few tenths of an eV.", "In the slab of CaAgP, the elements' potentials have shifted from the bulk's by amounts that differ by 0.39 eV, and their mean places its edges.", "The comparison with measurements had no search of the whole zone, and took every spin–orbit shift from r²SCAN, so it doesn't test how the edges of PbSe and CaAgP are found here."], "why_null": "Values of valence_offset_eV, conduction_offset_eV, interface_dipole_eV, alignment and other_endings that aren't known to be sound are left out."}, "run_times": ["structure search with the learned potential PET-MAD and D3 (188 atoms): 200 s on 16 vCPUs (AMD EPYC).", "r²SCAN+rVV10 potentials and edges of a bulk crystal in our DFT code, 2 runs (2 to 9 atoms): 4 to 7 s each on 16 vCPUs (AMD EPYC).", "HSE06 band edges of a bulk crystal in our DFT code, 2 runs (2 to 9 atoms): 6 to 9 s each on 16 vCPUs (AMD EPYC).", "r²SCAN+rVV10 relaxation of a slab in our DFT code, 7 runs (80 to 188 atoms): 57 to 2,178 s each on 16 vCPUs (AMD EPYC, Intel Xeon).", "r²SCAN+rVV10 single point of a slab in our DFT code, 3 runs (188 atoms): 451 to 572 s each on 60 vCPUs (Intel Xeon).", "r²SCAN+rVV10 single point of a slab in our DFT code, 4 runs (80 to 108 atoms): 66 to 235 s each on 16 vCPUs (AMD EPYC, Intel Xeon).", "HSE06 band edges of PbSe, at listed points and over the zone, in our DFT code (2 atoms): 9 s on 16 vCPUs (Intel Xeon).", "HSE06 band edges of PbSe over the zone, without and with spin–orbit coupling, each started from r²SCAN, in our DFT code (2 atoms): 41 s on 16 vCPUs (Intel Xeon).", "HSE06 band edges of CaAgP, at listed points and over the zone, in our DFT code (9 atoms): 17 s on 16 vCPUs (Intel Xeon).", "HSE06 band edges of CaAgP over the zone, without and with spin–orbit coupling, each started from r²SCAN, in our DFT code (9 atoms): 111 s on 16 vCPUs (Intel Xeon)."]}